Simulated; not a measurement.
{"material": "F-43m ZnTe(110) on Ama2 Sr₂GeSe₄(100)", "family": "junctions of semiconductors and insulators", "design": {"substrate": "Sr2GeSe4", "film": "ZnTe", "fit": 1}, "method": "One abrupt interface between two stoichiometric slabs in vacuum, at 0 K, with the film strained to the substrate. Indices are on the axes of each space group's standard setting. Each crystal was relaxed beforehand in r²SCAN+rVV10 in VASP. The learned potential PET-MAD ranked its faces and endings, and with D3 chose the arrangement, and but for magnetic metals and some other magnets set the film's thinning and inner displacements and each slab's far face, which DFT holds as they are. r²SCAN+rVV10 in our DFT code (PAW, 480 eV, dipole correction) relaxed up to 6 Å on each side of the interface, and the same atoms of each slab alone, for up to three pairs of endings. The values are those of the pair with the highest work of separation less the cost of its two cuts, which is the potential's less what the bare slabs gain in DFT. Band edges are those of the unstrained bulk crystals in HSE06, plus any spin–orbit shift from r²SCAN in VASP, lined up by the atoms' potentials in each slab's middle, and followed to the interface along any field there.", "check_against_measurements": {"summary": "The valence offsets were compared with published measurements on 103 pairs, whatever face was measured, and the conduction offsets on 40, many of them derived from measured gaps. They were 0.91 and 0.93 eV off (root mean square). Half of the valence offsets were within 0.38 eV, but 19 missed by over 1 eV, and the worst by 3.9 eV. Sorted afterwards, those with a face that is said to be made neutral by a partly filled plane, or with a warning of a field, did no better than predicting no change, and those with a gap of over 6 eV were about 1.2 eV off. The work and the dipole are unchecked. About a fifth of the library was added after this comparison: most of its magnets, ordered alloys and semimetals, every crystal of over 24 atoms, and those with Pr, Nd or a noble gas.", "properties": {"valence offset": {"bar": "missed, with a mean error in a change of 0.92 eV, against a bar of 0.35 and 1.76 for predicting no change", "least_change_taken_as_resolved": "0.95 eV"}, "conduction offset": {"bar": "missed, with a mean error in a change of 0.70 eV, against a bar of 0.35 and 1.42 for predicting no change", "least_change_taken_as_resolved": "0.95 eV"}}}, "known_limit": "Our DFT code often warns that a k-mesh, which is shifted off Γ, lacks the crystal's symmetry. For 107 bulk crystals with that warning, the HSE06 gaps were within 0.1 eV of VASP's. Its effect on the slabs is untested.", "warnings": ["Nothing tests how far the two crystals would react in time, or whether this interface could be grown. Other faces, endings or oxygen contents can give very different values."], "caution": "Some of these results are doubtful; see the notes after them.", "substrate": {"formula": "Sr2GeSe4", "space_group": "Ama2", "lattice_lengths_A": [10.294, 10.559, 7.439], "face": "(100)", "cells_in_the_ending": 2, "outer_planes_before_relaxing": "Sr, Se₂ at 0.6 Å, Sr₂Ge₂Se₄ at 2.6 Å", "on_the_relaxed_bare_face": "each element's outermost atom lies at a depth of 0.0 Å for Sr, 0.2 Å for Se and 2.1 Å for Ge", "hse06_gap_eV": 2.63, "r2scan_rvv10_gap_without_spin_orbit_coupling_eV": 2.13, "spin_orbit_coupling_included": true, "bare_ionisation_energy_eV": 5.09, "bare_electron_affinity_eV": 2.46}, "film": {"formula": "ZnTe", "space_group": "F-43m", "lattice_lengths_A": [6.085, 6.085, 6.085], "face": "(110)", "cells_in_the_ending": 1, "outer_planes_before_relaxing": "ZnTe, ZnTe at 2.2 Å", "on_the_relaxed_bare_face": "each element's outermost atom lies at a depth of 0.0 Å for Te and 0.7 Å for Zn", "note": "The lattice lengths are the unstrained crystal's, and the bare levels the strained film's.", "hse06_gap_eV": 2.03, "r2scan_rvv10_gap_without_spin_orbit_coupling_eV": 1.83, "spin_orbit_coupling_included": true, "bare_ionisation_energy_eV": 5.37, "bare_electron_affinity_eV": 3.33}, "fit": "3 cells of ZnTe(110) on 2 of Sr₂GeSe₄(100), with [1-1-2] along [001], in 78.6 Å² and 110 atoms; the film is strained by +0.2% and −0.2% in the plane and +0.1% along its normal", "values": {"valence_offset_eV": 0.85, "conduction_offset_eV": 0.25, "work_of_separation_J_per_m2": 0.6, "shortest_distance_across_A": 2.49, "interface_dipole_eV": 1.12, "alignment": "staggered (type II), with the lower conduction edge in Sr₂GeSe₄ and the higher valence edge in ZnTe"}, "standard_errors": {}, "definitions": {"valence_offset_eV": "The film's valence edge less the substrate's.", "conduction_offset_eV": "The film's conduction edge less the substrate's.", "work_of_separation_J_per_m2": "The energy to part the interface into two relaxed slabs, with the film still strained.", "shortest_distance_across_A": "The shortest distance between an atom of the substrate and one of the film.", "interface_dipole_eV": "How far joining raises the film's levels against the substrate's, from where a common vacuum level puts them."}, "search": ["the learned potential PET-MAD, with D3's dispersion, relaxed 32 placings, and has a work of separation of 0.64 J/m² for this one", "Sr₂GeSe₄(100) is made neutral by a partly filled outer plane, and ends, before relaxing and in 2 cells of its face, in Sr, Se₂ at 0.6 Å, Sr₂Ge₂Se₄ at 2.6 Å", "ZnTe ends, before relaxing and in one cell of its face, in ZnTe, ZnTe at 2.2 Å"], "other_endings": [], "bonding": "shortest distance across 2.49 Å (Zn–Se, the film's atom first); contacts within 1.17 times their covalent radii and 0.7 Å of both atoms' shortest: Zn–Se 2.5 per nm² at 2.49–2.54 Å, Te–Sr 3.8 per nm² at 3.16–3.63 Å", "structure": {"cell_A": [[4.284, 6.081, 0.0], [-8.632, 6.081, 0.0], [0.0, 0.0, 51.84]], "symbols": "Sr Se Se Sr Ge Se Se Sr Ge Se Se Se Se Sr Sr Se Se Sr Ge Se Se Sr Ge Se Se Se Se Sr Sr Se Se Sr Ge Se Se Sr Ge Se Se Se Se Sr Sr Se Se Sr Ge Se Se Sr Ge Se Se Se Se Sr Zn Te Zn Te Zn Te Zn Te Zn Te Zn Te Zn Te Zn Te Zn Te Zn Te Zn Te Zn Te Zn Te Zn Te Zn Te Zn Te Zn Te Zn Te Zn Te Zn Te Zn Te Zn Te Zn Te Zn Te Zn Te Zn Te Zn Te", "substrate_atoms": 56, "positions_from_the_learned_potential_A": [[-8.51, 6.02, 6.61], [-5.49, 6.53, 6.93], [1.46, 6.85, 6.85], [0.64, 4.69, 8.91], [-4.46, 7.77, 8.66], [0.23, 1.73, 8.85], [-4.86, 10.13, 8.74], [-5.51, 4.27, 9.14], [-2.15, 1.95, 8.78], [-2.14, 7.58, 8.4], [-2.49, 4.26, 8.63], [-5.17, 6.9, 10.75], [1.23, 7.05, 10.75], [-4.35, 12.15, 11.3], [-2.14, 6.19, 11.22], [-0.35, 3.5, 11.93], [-2.53, 9.58, 11.93], [-4.61, 8.29, 13.87], [0.35, 4.64, 13.87], [-7.17, 6.77, 13.87], [2.68, 5.08, 13.87], [-2.43, 2.21, 13.87], [-6.11, 4.64, 13.87], [-0.72, 6.77, 13.87], [-3.78, 5.08, 13.87], [-0.35, 3.5, 15.82], [-2.53, 9.58, 15.82], [-8.63, 6.08, 16.45], [-2.17, 6.08, 16.45], [-5.22, 6.93, 17.07], [1.24, 6.93, 17.07], [0.73, 4.53, 19.02], [-4.38, 7.97, 19.02], [0.15, 1.6, 19.02], [-4.75, 10.32, 19.02], [-5.73, 4.53, 19.02], [-2.21, 1.89, 19.02], [-2.02, 7.69, 19.02], [-2.57, 4.23, 19.02], [-5.22, 6.93, 20.97], [1.24, 6.93, 20.97], [-8.53, 6.2, 21.7], [-2.23, 6.0, 21.55], [-0.31, 3.44, 22.18], [-2.55, 9.66, 22.19], [-4.83, 8.34, 23.87], [0.43, 4.72, 24.02], [-7.19, 6.63, 24.59], [2.71, 5.15, 24.18], [-2.34, 2.13, 24.2], [-6.1, 4.59, 24.2], [-0.66, 6.82, 23.94], [-3.77, 5.0, 24.13], [-0.43, 3.67, 25.99], [-2.64, 9.21, 25.93], [-2.06, 6.21, 26.47], [-0.71, 9.18, 44.5], [-4.58, 5.53, 45.23], [-3.31, 5.97, 42.97], [-2.59, 8.51, 42.86], [-6.88, 7.0, 40.72], [-4.71, 5.48, 40.76], [-3.29, 5.98, 38.59], [-2.59, 8.52, 38.59], [-1.15, 9.02, 36.44], [-4.73, 5.48, 36.44], [-3.29, 5.98, 34.29], [-2.59, 8.52, 34.28], [-1.11, 9.02, 32.17], [-4.75, 5.49, 32.19], [-3.27, 5.99, 30.1], [-2.52, 8.51, 30.03], [-1.1, 9.15, 27.89], [-4.76, 5.57, 28.0], [0.74, 5.12, 44.5], [1.16, 7.56, 45.23], [-1.86, 1.92, 42.97], [-1.14, 4.46, 42.86], [-1.14, 9.03, 40.72], [1.02, 7.51, 40.76], [-1.84, 1.93, 38.59], [-1.14, 4.47, 38.59], [0.3, 4.97, 36.44], [1.01, 7.51, 36.44], [-1.84, 1.93, 34.29], [-1.14, 4.47, 34.28], [0.29, 4.96, 32.12], [1.02, 7.5, 32.11], [-1.98, 1.92, 29.85], [-1.12, 4.44, 29.93], [0.63, 4.87, 27.95], [0.98, 7.51, 27.6], [-6.45, 7.15, 44.5], [-6.03, 9.59, 45.23], [-4.76, 10.03, 42.97], [-8.33, 6.49, 42.86], [0.31, 4.97, 40.72], [-6.16, 9.54, 40.76], [-4.74, 10.04, 38.59], [-8.32, 6.49, 38.59], [-6.89, 7.0, 36.44], [-6.18, 9.54, 36.44], [-4.74, 10.04, 34.29], [-8.32, 6.49, 34.28], [-6.92, 7.03, 32.13], [-6.16, 9.55, 32.13], [-4.68, 10.01, 29.99], [0.22, 0.44, 30.0], [-6.64, 7.28, 28.32], [-5.84, 9.61, 27.73]], "relaxed_positions_A": [[-8.51, 6.02, 6.61], [-5.49, 6.53, 6.93], [1.46, 6.85, 6.85], [0.64, 4.69, 8.91], [-4.46, 7.77, 8.66], [0.23, 1.73, 8.85], [-4.86, 10.13, 8.74], [-5.51, 4.27, 9.14], [-2.15, 1.95, 8.78], [-2.14, 7.58, 8.4], [-2.49, 4.26, 8.63], [-5.17, 6.9, 10.75], [1.23, 7.05, 10.75], [-4.35, 12.15, 11.3], [-2.14, 6.19, 11.22], [-0.35, 3.5, 11.93], [-2.53, 9.58, 11.93], [-4.61, 8.29, 13.87], [0.35, 4.64, 13.87], [-7.17, 6.77, 13.87], [2.68, 5.08, 13.87], [-2.43, 2.21, 13.87], [-6.11, 4.64, 13.87], [-0.72, 6.77, 13.87], [-3.78, 5.08, 13.87], [-0.35, 3.5, 15.82], [-2.53, 9.58, 15.82], [-8.63, 6.08, 16.45], [-2.17, 6.08, 16.45], [-5.22, 6.93, 17.07], [1.24, 6.93, 17.07], [0.73, 4.53, 19.02], [-4.38, 7.97, 19.02], [0.15, 1.6, 19.02], [-4.75, 10.32, 19.02], [-5.73, 4.53, 19.02], [-2.21, 1.89, 19.02], [-2.02, 7.69, 19.02], [-2.57, 4.23, 19.02], [-5.22, 6.93, 20.97], [1.24, 6.93, 20.97], [-8.54, 6.19, 21.7], [-2.21, 6.01, 21.55], [-0.31, 3.45, 22.17], [-2.55, 9.65, 22.18], [-4.82, 8.33, 23.87], [0.42, 4.74, 24.01], [-7.2, 6.63, 24.59], [2.71, 5.15, 24.19], [-2.33, 2.14, 24.17], [-6.11, 4.59, 24.2], [-0.66, 6.84, 23.95], [-3.78, 5.01, 24.12], [-0.43, 3.67, 25.99], [-2.64, 9.21, 25.95], [-2.06, 6.2, 26.48], [-0.71, 9.18, 44.51], [-4.57, 5.53, 45.24], [-3.31, 5.98, 42.98], [-2.59, 8.52, 42.88], [-6.87, 7.0, 40.73], [-4.71, 5.49, 40.77], [-3.29, 5.99, 38.61], [-2.58, 8.52, 38.6], [-1.15, 9.03, 36.45], [-4.72, 5.48, 36.45], [-3.29, 5.99, 34.3], [-2.58, 8.52, 34.3], [-1.11, 9.02, 32.18], [-4.75, 5.49, 32.2], [-3.28, 5.99, 30.1], [-2.51, 8.51, 30.03], [-1.09, 9.16, 27.9], [-4.76, 5.58, 28.0], [0.74, 5.13, 44.51], [1.16, 7.56, 45.24], [-1.86, 1.92, 42.98], [-1.14, 4.46, 42.88], [-1.14, 9.03, 40.73], [1.02, 7.51, 40.77], [-1.84, 1.93, 38.61], [-1.13, 4.47, 38.6], [0.3, 4.97, 36.45], [1.01, 7.51, 36.45], [-1.84, 1.93, 34.3], [-1.13, 4.47, 34.3], [0.29, 4.96, 32.12], [1.02, 7.5, 32.12], [-1.99, 1.93, 29.86], [-1.12, 4.45, 29.93], [0.64, 4.87, 27.95], [0.99, 7.51, 27.6], [-6.44, 7.15, 44.51], [-6.02, 9.59, 45.24], [-4.76, 10.03, 42.98], [-8.32, 6.49, 42.88], [0.31, 4.98, 40.73], [-6.16, 9.54, 40.77], [-4.74, 10.04, 38.61], [-8.32, 6.5, 38.6], [-6.88, 7.0, 36.45], [-6.17, 9.54, 36.45], [-4.74, 10.04, 34.3], [-8.32, 6.5, 34.3], [-6.92, 7.03, 32.14], [-6.16, 9.55, 32.14], [-4.68, 10.0, 30.0], [0.21, 0.43, 30.02], [-6.66, 7.28, 28.33], [-5.84, 9.6, 27.74]], "largest_force_eV_per_A": 0.015}, "notes_on_the_results": {"warnings": ["Sr₂GeSe₄'s bare levels, and so the dipole, are those of its partly filled plane, and may be far from a real surface's. So may the line-up, where the crystals hardly bond."]}, "run_times": ["structure search with the learned potential PET-MAD and D3 (110 atoms): 151 s on 16 vCPUs (Intel Xeon).", "r²SCAN+rVV10 potentials and edges of a bulk crystal in our DFT code, 2 runs (2 to 14 atoms): 4 to 10 s each on 16 vCPUs (AMD EPYC).", "HSE06 band edges of a bulk crystal in our DFT code, 2 runs (2 to 14 atoms): 26 to 34 s each on 16 vCPUs (AMD EPYC, Intel Xeon).", "r²SCAN+rVV10 relaxation of a slab in our DFT code, 3 runs (54 to 110 atoms): 38 to 186 s each on 16 vCPUs (Intel Xeon).", "r²SCAN+rVV10 single point of a slab in our DFT code, 3 runs (54 to 110 atoms): 37 to 222 s each on 16 vCPUs (AMD EPYC, Intel Xeon)."]}